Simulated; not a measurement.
{"material": "P6₃/mmc C(0001) on Pm-3m CsPbF₃(110)", "family": "metals on semiconductors and insulators", "design": {"substrate": "CsPbF3", "film": "C P6_3/mmc", "fit": 1}, "method": "One abrupt interface between two stoichiometric slabs in vacuum, at 0 K, with the film strained to the substrate. Indices are on the axes of each space group's standard setting. Each crystal was relaxed beforehand in r²SCAN+rVV10 in VASP. The learned potential PET-MAD ranked its faces and endings, and with D3 chose the arrangement, and but for magnetic metals and some other magnets set the film's thinning and inner displacements and each slab's far face, which DFT holds as they are. r²SCAN+rVV10 in our DFT code (PAW, 480 eV, dipole correction) relaxed up to 6 Å on each side of the interface, and the same atoms of each slab alone, for up to three pairs of endings. The values are those of the pair with the highest work of separation less the cost of its two cuts, which is the potential's less what the bare slabs gain in DFT. Band edges are those of the unstrained bulk crystals in HSE06, plus any spin–orbit shift, lined up by the atoms' potentials in each slab's middle, and followed to the interface along any field there. The spin–orbit shifts of CsPbF₃ are HSE06's own, on that build. They're how far the whole zone's edges move, against the mean potential, when the coupling is turned on.", "check_against_measurements": {"summary": "The barriers were compared with published measurements on 249 pairs, whatever face was measured and with a pair's two barriers related by its measured gap, and were 0.45 eV off for electrons and 0.53 for holes (root mean square), with the largest misses on wide gaps. Their differences between two substrates under one metal beat predicting none, though for electrons only narrowly without the gaps of over 5 eV, but those between two metals on one substrate didn't: they were 0.44 eV off against 0.38, though 70% of those measured at 0.2 eV or more had the right sign. The works were compared with those of 62 pairs, mostly from liquid drops on ceramics or glass and then raised by 28% (the median by which the solid metals' calculated surface energies exceed their liquids' measured surface tensions), and were 0.76 J/m² too high on average, most of all on nitrides, SiC and diamond, and their differences were worse than predicting none (1.04 against 0.54 J/m²). The dipole is unchecked. Where two metals' barriers were calculated to differ by 0.65 eV or more, the measured difference was typically a third of that, so a ranking of metals is the calculation's, and may not hold in real contacts. The 25 electron barriers that were calculated at 0.6 eV or less, with 1.5 eV or more for holes, were 0.5 eV too low on average. About a fifth of the library was added after this comparison: most of its magnets, ordered alloys and semimetals, every crystal of over 24 atoms, and those with Pr, Nd or a noble gas. Eleven electron barriers with those metals, seven of them Cr's, were then 0.77 eV off, or 0.43 without Cr on BN, which was 2.2 eV too low. Three more were stopped unfinished.", "properties": {"electron barrier": {"bar": "missed, with an error in a change of substrate of 0.63 eV, against a bar of 0.40 and 1.31 for predicting no change", "least_change_taken_as_resolved": "0.65 eV"}, "hole barrier": {"bar": "missed, with an error in a change of substrate of 0.80 eV, against a bar of 0.40 and 1.71 for predicting no change", "least_change_taken_as_resolved": "0.8 eV"}}, "failed": {"a barrier's change between two metals on one substrate": "an error of 0.44 eV, against a bar of 0.40 and 0.38 for predicting no change", "work of separation": "an error in a change of 1.04 J/m², against a bar of 0.45 and 0.54 for predicting no change"}}, "known_limit": "Against measurements of liquid metals on crystals with a gap, this method's works of separation did worse than predicting no change. They are those of ideal, clean faces, and can be many times the measured ones, above all on diamond, SiC and nitrides.", "warnings": ["Nothing tests how far the two crystals would react in time, or whether this interface could be grown. Other faces, endings or oxygen contents can give very different values."], "caution": "Some of these results are doubtful; see the notes after them.", "substrate": {"formula": "CsPbF3", "space_group": "Pm-3m", "lattice_lengths_A": [4.801, 4.801, 4.801], "face": "(110)", "cells_in_the_ending": 1, "outer_planes_before_relaxing": "F, CsPbF at 1.7 Å (the cut goes through a plane of F₂, and leaves it partly filled, with F)", "on_the_relaxed_bare_face": "each element's outermost atom lies at a depth of 0.0 Å for F, 0.7 Å for Pb and 1.0 Å for Cs", "hse06_gap_eV": 2.59, "r2scan_rvv10_gap_without_spin_orbit_coupling_eV": 3.04, "spin_orbit_coupling_included": true, "bare_ionisation_energy_eV": 4.84, "bare_electron_affinity_eV": 2.25}, "film": {"formula": "C", "space_group": "P6_3/mmc", "lattice_lengths_A": [2.456, 2.456, 6.64], "face": "(0001)", "cells_in_the_ending": 1, "outer_planes_before_relaxing": "C₂, C₂ at 3.3 Å", "note": "The lattice lengths are the unstrained crystal's, and the bare levels the strained film's.", "bare_work_function_eV": 4.11}, "fit": "20 cells of C(0001) on 3 of CsPbF₃(110), with [10-10] along [1-11], in 97.8 Å² and 250 atoms; the film is strained by −2.2% and −4.2% in the plane and −1.1% along its normal", "values": {"electron_barrier_eV": 2.08, "hole_barrier_eV": 0.51, "work_of_separation_J_per_m2": 0.24, "shortest_distance_across_A": 3.0, "interface_dipole_eV": -0.22}, "standard_errors": {"electron_barrier_eV": 0.2, "hole_barrier_eV": 0.2, "interface_dipole_eV": 0.2}, "definitions": {"electron_barrier_eV": "The substrate's conduction edge less the Fermi level.", "hole_barrier_eV": "The Fermi level less the substrate's valence edge.", "work_of_separation_J_per_m2": "The energy to part the interface into two relaxed slabs, with the film still strained.", "shortest_distance_across_A": "The shortest distance between an atom of the substrate and one of the film.", "interface_dipole_eV": "How far joining raises the film's levels against the substrate's, from where a common vacuum level puts them.", "standard_errors": "Rough allowances for tied endings, a field in a slab, charge in r²SCAN's bands or a semimetal's gap on the k-mesh. They aren't statistical, and leave out the method's own error."}, "search": ["the learned potential PET-MAD, with D3's dispersion, relaxed 32 placings, and has a work of separation of 0.17 J/m² for this one", "CsPbF₃ ends, before relaxing and in one cell of its face, in F, CsPbF at 1.7 Å (the cut goes through a plane of F₂, and leaves it partly filled, with F)", "C ends, before relaxing and in one cell of its face, in C₂, C₂ at 3.3 Å"], "other_endings": [], "bonding": "shortest distance across 3.00 Å (C–F, the film's atom first); contacts within 1.17 times their covalent radii and 0.7 Å of both atoms' shortest: C–Cs 3.1 per nm² at 3.68–3.71 Å", "structure": {"cell_A": [[4.801, 6.79, 0.0], [-9.603, 6.79, 0.0], [0.0, 0.0, 46.08]], "symbols": "F Cs Pb F F F Cs Pb F F F Cs Pb F F F Cs Pb F F F Cs Pb F F F Cs Pb F F F Cs Pb F F F Cs Pb F F F Cs Pb F F F Cs Pb F F F Cs Pb F F F Cs Pb F F F Cs Pb F F F Cs Pb F F F Cs Pb F F F Cs Pb F F F Cs Pb F F F Cs Pb F F C C C C C C C C C C C C C C C C C C C C C C C C C C C C C C C C C C C C C C C C C C C C C C C C C C C C C C C C C C C C C C C C C C C C C C C C C C C C C C C C C C C C C C C C C C C C C C C C C C C C C C C C C C C C C C C C C C C C C C C C C C C C C C C C C C C C C C C C C C C C C C C C C C C C C C C C C C C C C C C C", "substrate_atoms": 90, "positions_from_the_learned_potential_A": [[-2.4, 9.16, 6.87], [-4.8, 10.35, 7.89], [-2.41, 7.04, 7.59], [-4.8, 7.16, 7.98], [-7.22, 5.19, 9.3], [-2.4, 8.14, 9.52], [-4.8, 6.81, 11.04], [-2.39, 10.22, 10.99], [-4.78, 10.28, 11.19], [-2.4, 8.49, 12.67], [-2.4, 11.88, 12.67], [-4.8, 10.19, 14.37], [-2.4, 6.79, 14.37], [-4.8, 6.79, 14.37], [-2.4, 11.88, 16.07], [-2.4, 8.49, 16.07], [-4.8, 6.79, 17.77], [-2.4, 10.19, 17.77], [-4.8, 10.19, 17.77], [-2.4, 8.49, 19.46], [-2.4, 11.88, 19.46], [-4.74, 10.18, 21.09], [-2.41, 6.82, 21.15], [-4.79, 6.86, 20.92], [-2.31, 11.6, 22.7], [-2.5, 8.62, 22.82], [-4.82, 6.93, 24.31], [-2.43, 10.45, 24.6], [-4.77, 10.71, 24.12], [-7.2, 5.73, 25.42], [-7.2, 9.16, 6.87], [-0.0, 3.56, 7.89], [-7.21, 7.04, 7.59], [0.0, 0.37, 7.98], [2.39, 5.19, 9.3], [-7.2, 8.14, 9.52], [0.0, 0.02, 11.04], [2.41, 3.43, 10.99], [0.02, 3.49, 11.19], [-7.2, 8.49, 12.67], [2.4, 5.09, 12.67], [-0.0, 3.4, 14.37], [-7.2, 6.79, 14.37], [0.0, 0.0, 14.37], [2.4, 5.09, 16.07], [-7.2, 8.49, 16.07], [0.0, 0.0, 17.77], [2.4, 3.4, 17.77], [-0.0, 3.4, 17.77], [-7.2, 8.49, 19.46], [2.4, 5.09, 19.46], [-0.08, 3.41, 21.05], [-7.19, 6.83, 21.14], [0.01, 0.12, 20.96], [2.39, 4.53, 22.33], [-7.07, 8.51, 22.9], [0.13, 0.35, 24.25], [2.43, 3.75, 24.4], [0.01, 3.77, 24.09], [2.41, 5.97, 24.69], [-2.4, 2.37, 6.87], [-4.8, 3.56, 7.89], [2.4, 7.04, 7.59], [0.0, 7.16, 7.98], [-2.42, 5.19, 9.3], [2.4, 8.14, 9.52], [0.0, 6.81, 11.04], [-2.39, 3.43, 10.99], [-4.78, 3.49, 11.19], [2.4, 8.49, 12.67], [-2.4, 5.09, 12.67], [0.0, 10.19, 14.37], [2.4, 6.79, 14.37], [-0.0, 6.79, 14.37], [-2.4, 5.09, 16.07], [2.4, 8.49, 16.07], [-0.0, 6.79, 17.77], [-2.4, 3.4, 17.77], [0.0, 10.19, 17.77], [2.4, 8.49, 19.46], [-2.4, 5.09, 19.46], [-4.8, 3.4, 21.11], [2.41, 6.79, 21.18], [0.01, 6.89, 20.96], [-2.47, 4.79, 22.61], [-2.44, 1.89, 22.73], [-0.12, 7.12, 24.2], [-2.39, 3.62, 24.51], [-4.82, 3.69, 24.22], [-2.41, 5.74, 25.26], [1.39, 4.58, 39.21], [0.84, 5.83, 39.21], [1.41, 4.57, 35.67], [0.05, 4.68, 35.67], [1.46, 4.55, 31.18], [0.87, 5.82, 31.24], [1.02, 4.13, 27.58], [-0.37, 4.26, 27.65], [1.63, 6.95, 39.21], [1.08, 8.2, 39.21], [1.65, 6.94, 35.67], [0.29, 7.05, 35.67], [1.67, 6.95, 31.24], [1.11, 8.19, 31.53], [1.23, 6.52, 27.64], [-0.13, 6.64, 27.94], [-1.01, 1.18, 39.21], [-1.56, 2.43, 39.21], [-0.99, 1.17, 35.67], [2.45, 8.07, 35.67], [-0.94, 1.15, 31.17], [-1.53, 2.42, 31.24], [3.42, 7.52, 27.54], [2.03, 7.65, 27.63], [-0.77, 3.56, 39.21], [-1.32, 4.81, 39.21], [-0.75, 3.55, 35.67], [-2.11, 3.66, 35.67], [-0.73, 3.55, 31.24], [-1.29, 4.8, 31.53], [-1.17, 3.13, 27.65], [-2.53, 3.24, 27.94], [-0.53, 5.93, 39.21], [-1.08, 7.18, 39.21], [-0.51, 5.92, 35.67], [-1.87, 6.03, 35.67], [-0.49, 5.93, 31.53], [-1.02, 7.15, 31.93], [-0.93, 5.5, 27.96], [-2.26, 5.6, 28.36], [-0.29, 8.31, 39.21], [-0.84, 9.56, 39.21], [-0.27, 8.3, 35.67], [-1.63, 8.41, 35.67], [-0.22, 8.28, 31.93], [-0.76, 9.52, 32.28], [-0.66, 7.86, 28.34], [-2.0, 7.96, 28.71], [-2.93, 2.54, 39.21], [-3.48, 3.79, 39.21], [-2.91, 2.53, 35.67], [0.53, 9.43, 35.67], [-2.89, 2.53, 31.53], [-3.42, 3.75, 31.93], [1.47, 8.9, 27.94], [0.14, 9.0, 28.34], [-2.69, 4.92, 39.21], [-3.24, 6.17, 39.21], [-2.67, 4.91, 35.67], [-4.03, 5.01, 35.67], [-2.62, 4.89, 31.93], [-3.17, 6.12, 32.29], [-3.06, 4.47, 28.35], [-4.4, 4.57, 28.7], [-2.45, 7.29, 39.21], [-3.0, 8.54, 39.21], [-2.43, 7.28, 35.67], [-3.79, 7.39, 35.67], [-2.37, 7.25, 32.28], [-2.94, 8.51, 32.46], [-2.8, 6.83, 28.71], [-4.18, 6.96, 28.87], [-2.21, 9.67, 39.21], [-2.76, 10.92, 39.21], [-2.19, 9.66, 35.67], [-3.55, 9.77, 35.67], [-2.14, 9.64, 32.46], [-2.73, 10.91, 32.4], [-2.59, 9.22, 28.87], [-3.97, 9.36, 28.78], [-4.85, 3.9, 39.21], [-5.41, 5.15, 39.21], [-4.83, 3.89, 35.67], [-1.39, 10.79, 35.67], [-4.76, 3.86, 32.28], [-5.35, 5.12, 32.45], [-0.4, 10.23, 28.69], [-1.79, 10.35, 28.86], [-4.61, 6.27, 39.21], [-5.17, 7.52, 39.21], [-4.59, 6.26, 35.67], [-5.95, 6.37, 35.67], [-4.55, 6.25, 32.46], [-5.14, 7.51, 32.41], [-4.99, 5.83, 28.87], [-6.37, 5.96, 28.78], [-4.37, 8.65, 39.21], [-4.93, 9.9, 39.21], [-4.35, 8.64, 35.67], [-5.71, 8.75, 35.67], [-4.33, 8.64, 32.41], [-4.9, 9.89, 32.14], [-4.77, 8.22, 28.79], [-6.13, 8.33, 28.48], [-4.13, 11.03, 39.21], [-4.69, 12.28, 39.21], [-4.11, 11.02, 35.67], [-5.47, 11.13, 35.67], [-4.1, 11.02, 32.14], [-4.63, 12.25, 31.74], [-4.53, 10.6, 28.47], [-5.86, 10.69, 28.07], [-6.77, 5.26, 39.21], [-7.33, 6.51, 39.21], [-6.75, 5.25, 35.67], [-3.31, 12.14, 35.67], [-6.73, 5.25, 32.4], [-7.3, 6.5, 32.13], [-2.37, 11.62, 28.78], [-3.73, 11.73, 28.47], [-6.53, 7.63, 39.21], [-7.09, 8.88, 39.21], [-6.51, 7.62, 35.67], [-7.88, 7.73, 35.67], [-6.5, 7.63, 32.14], [-7.04, 8.85, 31.75], [-6.93, 7.2, 28.48], [-8.26, 7.29, 28.07], [-6.29, 10.01, 39.21], [2.76, 4.47, 39.21], [-6.27, 10.0, 35.67], [1.97, 3.32, 35.67], [-6.23, 9.98, 31.75], [2.83, 4.43, 31.37], [-6.66, 9.56, 28.07], [1.6, 2.87, 27.73], [3.55, 5.6, 39.21], [3.0, 6.85, 39.21], [3.57, 5.58, 35.67], [2.21, 5.69, 35.67], [3.63, 5.56, 31.37], [3.06, 6.81, 31.18], [3.2, 5.13, 27.72], [1.82, 5.26, 27.57], [-8.69, 6.61, 39.21], [0.36, 1.07, 39.21], [-8.67, 6.6, 35.67], [4.37, 6.71, 35.67], [-8.63, 6.59, 31.74], [0.43, 1.03, 31.38], [-4.26, 12.95, 28.07], [4.0, 6.27, 27.71], [1.15, 2.2, 39.21], [0.6, 3.45, 39.21], [1.17, 2.19, 35.67], [-0.19, 2.3, 35.67], [1.23, 2.17, 31.38], [0.66, 3.42, 31.17], [0.8, 1.73, 27.72], [-0.58, 1.86, 27.55]], "relaxed_positions_A": [[-2.4, 9.16, 6.87], [-4.8, 10.35, 7.89], [-2.41, 7.04, 7.59], [-4.8, 7.16, 7.98], [-7.22, 5.19, 9.3], [-2.4, 8.14, 9.52], [-4.8, 6.81, 11.04], [-2.39, 10.22, 10.99], [-4.78, 10.28, 11.19], [-2.4, 8.49, 12.67], [-2.4, 11.88, 12.67], [-4.8, 10.19, 14.37], [-2.4, 6.79, 14.37], [-4.8, 6.79, 14.37], [-2.4, 11.88, 16.07], [-2.4, 8.49, 16.07], [-4.8, 6.79, 17.77], [-2.4, 10.19, 17.77], [-4.8, 10.19, 17.77], [-2.4, 8.49, 19.46], [-2.4, 11.88, 19.46], [-4.73, 10.18, 21.08], [-2.41, 6.83, 21.13], [-4.8, 6.89, 20.87], [-2.28, 11.61, 22.74], [-2.48, 8.64, 22.82], [-4.79, 6.82, 24.25], [-2.43, 10.43, 24.6], [-4.76, 10.76, 24.09], [-7.16, 5.71, 25.46], [-7.2, 9.16, 6.87], [-0.0, 3.56, 7.89], [-7.21, 7.04, 7.59], [0.0, 0.37, 7.98], [2.39, 5.19, 9.3], [-7.2, 8.14, 9.52], [0.0, 0.02, 11.04], [2.41, 3.43, 10.99], [0.02, 3.49, 11.19], [-7.2, 8.49, 12.67], [2.4, 5.09, 12.67], [0.0, 3.4, 14.37], [-7.2, 6.79, 14.37], [0.0, 0.0, 14.37], [2.4, 5.09, 16.07], [-7.2, 8.49, 16.07], [0.0, 0.0, 17.77], [2.4, 3.4, 17.77], [0.0, 3.4, 17.77], [-7.2, 8.49, 19.46], [2.4, 5.09, 19.46], [-0.08, 3.4, 21.04], [-7.19, 6.83, 21.12], [-0.0, 0.16, 20.94], [2.39, 4.52, 22.33], [-7.02, 8.51, 22.9], [0.18, 0.29, 24.25], [2.45, 3.74, 24.38], [0.01, 3.78, 24.09], [2.43, 5.96, 24.71], [-2.4, 2.37, 6.87], [-4.8, 3.56, 7.89], [2.4, 7.04, 7.59], [0.0, 7.16, 7.98], [-2.42, 5.19, 9.3], [2.4, 8.14, 9.52], [0.0, 6.81, 11.04], [-2.39, 3.43, 10.99], [-4.78, 3.49, 11.19], [2.4, 8.49, 12.67], [-2.4, 5.09, 12.67], [0.0, 10.19, 14.37], [2.4, 6.79, 14.37], [0.0, 6.79, 14.37], [-2.4, 5.09, 16.07], [2.4, 8.49, 16.07], [0.0, 6.79, 17.77], [-2.4, 3.4, 17.77], [0.0, 10.19, 17.77], [2.4, 8.49, 19.46], [-2.4, 5.09, 19.46], [-4.8, 3.39, 21.12], [2.4, 6.8, 21.16], [0.0, 6.92, 20.93], [-2.49, 4.82, 22.66], [-2.42, 1.93, 22.68], [-0.13, 7.07, 24.25], [-2.38, 3.59, 24.5], [-4.83, 3.66, 24.24], [-2.4, 5.69, 25.35], [1.46, 4.6, 38.97], [0.91, 5.85, 38.97], [1.48, 4.59, 35.43], [0.12, 4.7, 35.43], [1.45, 4.53, 31.11], [0.87, 5.79, 31.19], [1.01, 4.15, 27.58], [-0.37, 4.27, 27.69], [1.7, 6.97, 38.97], [1.15, 8.22, 38.97], [1.72, 6.96, 35.43], [0.36, 7.07, 35.43], [1.67, 6.92, 31.19], [1.11, 8.16, 31.49], [1.23, 6.54, 27.66], [-0.13, 6.64, 27.99], [-0.94, 1.2, 38.97], [-1.49, 2.45, 38.97], [-0.92, 1.19, 35.43], [2.52, 8.09, 35.43], [-0.95, 1.14, 31.11], [-1.53, 2.4, 31.19], [3.41, 7.54, 27.54], [2.02, 7.67, 27.65], [-0.7, 3.58, 38.97], [-1.25, 4.83, 38.97], [-0.68, 3.57, 35.43], [-2.04, 3.68, 35.43], [-0.73, 3.53, 31.19], [-1.29, 4.77, 31.5], [-1.17, 3.14, 27.68], [-2.52, 3.25, 27.99], [-0.46, 5.96, 38.97], [-1.01, 7.21, 38.97], [-0.44, 5.95, 35.43], [-1.8, 6.05, 35.43], [-0.49, 5.9, 31.5], [-1.02, 7.12, 31.89], [-0.93, 5.51, 28.01], [-2.26, 5.6, 28.41], [-0.22, 8.33, 38.97], [-0.77, 9.58, 38.97], [-0.2, 8.32, 35.43], [-1.56, 8.43, 35.43], [-0.22, 8.25, 31.89], [-0.77, 9.49, 32.21], [-0.66, 7.87, 28.39], [-2.01, 7.97, 28.74], [-2.86, 2.56, 38.97], [-3.41, 3.81, 38.97], [-2.84, 2.55, 35.43], [0.6, 9.45, 35.43], [-2.89, 2.5, 31.49], [-3.42, 3.73, 31.89], [1.47, 8.91, 27.97], [0.14, 9.0, 28.37], [-2.62, 4.94, 38.97], [-3.17, 6.19, 38.97], [-2.6, 4.93, 35.43], [-3.96, 5.04, 35.43], [-2.62, 4.86, 31.89], [-3.17, 6.1, 32.21], [-3.06, 4.47, 28.4], [-4.4, 4.58, 28.75], [-2.38, 7.31, 38.97], [-2.93, 8.56, 38.97], [-2.36, 7.3, 35.43], [-3.72, 7.41, 35.43], [-2.37, 7.23, 32.21], [-2.95, 8.49, 32.35], [-2.81, 6.84, 28.75], [-4.19, 6.97, 28.9], [-2.14, 9.69, 38.97], [-2.69, 10.94, 38.97], [-2.12, 9.68, 35.43], [-3.48, 9.79, 35.43], [-2.15, 9.62, 32.35], [-2.74, 10.88, 32.29], [-2.59, 9.23, 28.89], [-3.97, 9.36, 28.79], [-4.78, 3.92, 38.97], [-5.33, 5.17, 38.97], [-4.76, 3.91, 35.43], [-1.32, 10.81, 35.43], [-4.78, 3.83, 32.21], [-5.35, 5.09, 32.35], [-0.41, 10.24, 28.73], [-1.79, 10.37, 28.88], [-4.54, 6.3, 38.97], [-5.09, 7.55, 38.97], [-4.52, 6.29, 35.43], [-5.88, 6.39, 35.43], [-4.55, 6.23, 32.35], [-5.14, 7.49, 32.29], [-4.99, 5.84, 28.9], [-6.38, 5.97, 28.78], [-4.3, 8.67, 38.97], [-4.85, 9.92, 38.97], [-4.28, 8.66, 35.43], [-5.64, 8.77, 35.43], [-4.34, 8.62, 32.29], [-4.9, 9.87, 32.03], [-4.78, 8.23, 28.79], [-6.14, 8.34, 28.48], [-4.06, 11.05, 38.97], [-4.61, 12.3, 38.97], [-4.04, 11.04, 35.43], [-5.4, 11.15, 35.43], [-4.1, 11.01, 32.02], [-4.63, 12.24, 31.65], [-4.53, 10.6, 28.46], [-5.86, 10.69, 28.06], [-6.7, 5.28, 38.97], [-7.25, 6.53, 38.97], [-6.68, 5.27, 35.43], [-3.24, 12.17, 35.43], [-6.74, 5.23, 32.29], [-7.3, 6.47, 32.03], [-2.38, 11.63, 28.78], [-3.73, 11.73, 28.46], [-6.46, 7.65, 38.97], [-7.01, 8.9, 38.97], [-6.44, 7.64, 35.43], [-7.8, 7.75, 35.43], [-6.5, 7.61, 32.02], [-7.03, 8.84, 31.65], [-6.94, 7.2, 28.47], [-8.27, 7.3, 28.05], [-6.22, 10.03, 38.97], [2.83, 4.49, 38.97], [-6.2, 10.02, 35.43], [2.04, 3.34, 35.43], [-6.23, 9.97, 31.65], [2.83, 4.41, 31.29], [-6.66, 9.56, 28.07], [1.59, 2.89, 27.72], [3.63, 5.62, 38.97], [3.07, 6.87, 38.97], [3.64, 5.61, 35.43], [2.28, 5.72, 35.43], [3.63, 5.54, 31.29], [3.05, 6.8, 31.1], [3.2, 5.14, 27.71], [1.82, 5.27, 27.57], [-8.62, 6.64, 38.97], [0.43, 1.1, 38.97], [-8.6, 6.62, 35.43], [4.44, 6.73, 35.43], [-8.63, 6.57, 31.65], [0.43, 1.01, 31.29], [-4.26, 12.96, 28.05], [3.99, 6.28, 27.7], [1.22, 2.22, 38.97], [0.67, 3.47, 38.97], [1.24, 2.21, 35.43], [-0.12, 2.32, 35.43], [1.23, 2.14, 31.29], [0.65, 3.4, 31.1], [0.8, 1.75, 27.71], [-0.59, 1.88, 27.56]], "largest_force_eV_per_A": 0.246}, "notes_on_the_results": {"warnings": ["CsPbF₃'s bare levels, and so the dipole, are those of its partly filled plane, and may be far from a real surface's. So may the line-up, where the crystals hardly bond.", "C has few states at its Fermi level, which its faces, strain or doping can therefore move, and it's calculated without spin–orbit coupling. On this k-mesh its slab shows a gap of 0.39 eV, within which that level is unsure, and the standard errors allow half of it.", "The joined cell has rearranged, moving an atom of F in CsPbF₃ by 1.8 Å and an atom of C in C by 1.3 Å, and another search could end elsewhere.", "Alone, the slab of CsPbF₃ has rearranged, moving an atom of F by 1.3 Å, much as in the joined cell. Its bare levels are that slab's, and the work is measured against it.", "Alone, the slab of C has rearranged, moving an atom of C by 1.2 Å, much as in the joined cell. Its bare levels are that slab's, and the work is measured against it.", "The comparison with measurements had no search of the whole zone, and took every spin–orbit shift from r²SCAN, so it doesn't test how the edges of CsPbF₃ are found here."]}, "run_times": ["structure search with the learned potential PET-MAD and D3 (250 atoms): 906 s on 16 vCPUs (Intel Xeon).", "r²SCAN+rVV10 potentials and edges of a bulk crystal in our DFT code (5 atoms): 5 s on 16 vCPUs (AMD EPYC).", "HSE06 band edges of a bulk crystal in our DFT code (5 atoms): 5 s on 16 vCPUs (AMD EPYC).", "r²SCAN+rVV10 relaxation of a slab in our DFT code, 4 runs (90 to 250 atoms): 152 to 1,027 s each on 16 vCPUs (Intel Xeon).", "r²SCAN+rVV10 single point of a slab in our DFT code (250 atoms): 357 s on 60 vCPUs (AMD EPYC).", "r²SCAN+rVV10 single point of a slab in our DFT code, 2 runs (90 to 160 atoms): 155 to 199 s each on 16 vCPUs (Intel Xeon).", "HSE06 band edges of CsPbF₃, at listed points and over the zone, in our DFT code (5 atoms): 9 s on 16 vCPUs (AMD EPYC).", "HSE06 band edges of CsPbF₃ over the zone, without and with spin–orbit coupling, each started from r²SCAN, in our DFT code (5 atoms): 24 s on 16 vCPUs (Intel Xeon)."]}